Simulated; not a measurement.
{"formula": "Y3VO7", "space_group": "C222_1", "property": "Raman spectrum", "method": {"name": "harmonic modes at Γ, from force constants, Born charges and Raman tensors by perturbation theory in r²SCAN, with Placzek's formula for a powder's areas at 532 nm and 300 K, off resonance", "program": "The DFT code, with our own scripts for the modes, their symmetries and their areas", "known_error": "In our tests on 40 insulators, half of 110 measured Raman lines were met within 1.4%, and nine in ten within 7%; none of those crystals had an imaginary mode at Γ."}, "notes": ["Strongest means of largest area. Widths aren't calculated, and a narrow line may stand taller.", "A mode whose frequency is imaginary or zero has no Raman strength.", "Only a few kinds of bond are examined in naming a mode's motion, so it may also stretch others.", "A negative frequency is an imaginary one.", "Stability away from Γ wasn't calculated.", "The remaining notes are on the crystal's structure and ground state.", "The gap in r²SCAN is typically 20 to 30% too narrow, by our tests."], "caution": "Some of these results are doubtful; see the notes after them.", "structure": {"cell": {"a": 7.475, "b": 10.297, "c": 7.247}, "sites": [["Y", "4a", 0.05, 0, 0], ["Y", "8c", 0.2308, 0.2721, 0.7623], ["V", "4a", 0.5089, 0, 0], ["O", "4b", 0, 0.1292, 0.25], ["O", "4b", 0, 0.5578, 0.25], ["O", "4b", 0, 0.8596, 0.25], ["O", "8c", 0.164, 0.3763, 0.0478], ["O", "8c", 0.1975, 0.3767, 0.4792]], "relaxed_in": "r²SCAN", "starting_structure": "a guess, made by putting other elements into another crystal's structure, and relaxing or resizing it with learned potentials"}, "values": {"lines_allowed_by_symmetry": 63, "strongest_line_cm-1": null, "strongest_line_percent_of_area": null, "strongest_line_efficiency_1e-9_per_cm_per_sr": null, "total_efficiency_1e-9_per_cm_per_sr": null, "lines": [{"frequency_cm-1": -283, "symmetry": "B1", "area_percent_of_strongest": null, "kinetic_energy_and_motion": "V 77%, O 21%; stretches V–O"}, {"frequency_cm-1": 100, "symmetry": "B1", "area_percent_of_strongest": null, "kinetic_energy_and_motion": "Y 56%, O 42%"}, {"frequency_cm-1": 108, "symmetry": "B2", "area_percent_of_strongest": null, "kinetic_energy_and_motion": "Y 72%, V 19%"}, {"frequency_cm-1": 108, "symmetry": "B3", "area_percent_of_strongest": null, "kinetic_energy_and_motion": "Y 89%"}, {"frequency_cm-1": 113, "symmetry": "A", "area_percent_of_strongest": null, "kinetic_energy_and_motion": "Y 86%"}, {"frequency_cm-1": 123, "symmetry": "B1", "area_percent_of_strongest": null, "kinetic_energy_and_motion": "Y 93%"}, {"frequency_cm-1": 136, "symmetry": "B2", "area_percent_of_strongest": null, "kinetic_energy_and_motion": "O 85%"}, {"frequency_cm-1": 147, "symmetry": "A", "area_percent_of_strongest": null, "kinetic_energy_and_motion": "Y 82%"}, {"frequency_cm-1": 149, "symmetry": "B1", "area_percent_of_strongest": null, "kinetic_energy_and_motion": "O 65%, Y 34%"}, {"frequency_cm-1": 168, "symmetry": "A", "area_percent_of_strongest": null, "kinetic_energy_and_motion": "Y 95%"}, {"frequency_cm-1": 172, "symmetry": "B1", "area_percent_of_strongest": null, "kinetic_energy_and_motion": "Y 92%"}, {"frequency_cm-1": 182, "symmetry": "B3", "area_percent_of_strongest": null, "kinetic_energy_and_motion": "Y 88%"}, {"frequency_cm-1": 194, "symmetry": "B1", "area_percent_of_strongest": null, "kinetic_energy_and_motion": "Y 92%"}, {"frequency_cm-1": 210, "symmetry": "B2", "area_percent_of_strongest": null, "kinetic_energy_and_motion": "Y 71%, O 24%"}, {"frequency_cm-1": 213, "symmetry": "B3", "area_percent_of_strongest": null, "kinetic_energy_and_motion": "Y 45%, O 39%, V 16%"}, {"frequency_cm-1": 224, "symmetry": "A", "area_percent_of_strongest": null, "kinetic_energy_and_motion": "O 58%, V 23%, Y 19%"}, {"frequency_cm-1": 224, "symmetry": "B1", "area_percent_of_strongest": null, "kinetic_energy_and_motion": "V 46%, O 36%, Y 18%"}, {"frequency_cm-1": 234, "symmetry": "B2", "area_percent_of_strongest": null, "kinetic_energy_and_motion": "Y 79%, O 21%"}, {"frequency_cm-1": 235, "symmetry": "A", "area_percent_of_strongest": null, "kinetic_energy_and_motion": "Y 72%, O 26%"}, {"frequency_cm-1": 236, "symmetry": "B3", "area_percent_of_strongest": null, "kinetic_energy_and_motion": "Y 78%, O 21%"}, {"frequency_cm-1": 240, "symmetry": "B1", "area_percent_of_strongest": null, "kinetic_energy_and_motion": "O 74%, V 17%"}, {"frequency_cm-1": 243, "symmetry": "B2", "area_percent_of_strongest": null, "kinetic_energy_and_motion": "Y 59%, O 38%"}, {"frequency_cm-1": 262, "symmetry": "B2", "area_percent_of_strongest": null, "kinetic_energy_and_motion": "Y 43%, O 32%, V 25%"}, {"frequency_cm-1": 266, "symmetry": "B1", "area_percent_of_strongest": null, "kinetic_energy_and_motion": "O 82%"}, {"frequency_cm-1": 274, "symmetry": "A", "area_percent_of_strongest": null, "kinetic_energy_and_motion": "O 83%"}, {"frequency_cm-1": 278, "symmetry": "B3", "area_percent_of_strongest": null, "kinetic_energy_and_motion": "O 98%"}, {"frequency_cm-1": 288, "symmetry": "B1", "area_percent_of_strongest": null, "kinetic_energy_and_motion": "O 94%"}, {"frequency_cm-1": 307, "symmetry": "B3", "area_percent_of_strongest": null, "kinetic_energy_and_motion": "O 87%"}, {"frequency_cm-1": 313, "symmetry": "B2", "area_percent_of_strongest": null, "kinetic_energy_and_motion": "O 88%"}, {"frequency_cm-1": 330, "symmetry": "A", "area_percent_of_strongest": null, "kinetic_energy_and_motion": "O 88%"}, {"frequency_cm-1": 330, "symmetry": "B2", "area_percent_of_strongest": null, "kinetic_energy_and_motion": "Y 50%, V 27%, O 23%"}, {"frequency_cm-1": 335, "symmetry": "B2", "area_percent_of_strongest": null, "kinetic_energy_and_motion": "O 77%, Y 20%"}, {"frequency_cm-1": 337, "symmetry": "B1", "area_percent_of_strongest": null, "kinetic_energy_and_motion": "O 88%"}, {"frequency_cm-1": 339, "symmetry": "B3", "area_percent_of_strongest": null, "kinetic_energy_and_motion": "O 95%"}, {"frequency_cm-1": 355, "symmetry": "A", "area_percent_of_strongest": null, "kinetic_energy_and_motion": "O 81%, Y 18%"}, {"frequency_cm-1": 362, "symmetry": "B3", "area_percent_of_strongest": null, "kinetic_energy_and_motion": "O 82%"}, {"frequency_cm-1": 369, "symmetry": "B1", "area_percent_of_strongest": null, "kinetic_energy_and_motion": "O 85%; stretches V–O"}, {"frequency_cm-1": 376, "symmetry": "B2", "area_percent_of_strongest": null, "kinetic_energy_and_motion": "O 82%"}, {"frequency_cm-1": 384, "symmetry": "B3", "area_percent_of_strongest": null, "kinetic_energy_and_motion": "O 89%"}, {"frequency_cm-1": 388, "symmetry": "A", "area_percent_of_strongest": null, "kinetic_energy_and_motion": "O 51%, V 47%"}, {"frequency_cm-1": 399, "symmetry": "B3", "area_percent_of_strongest": null, "kinetic_energy_and_motion": "O 93%"}, {"frequency_cm-1": 409, "symmetry": "B1", "area_percent_of_strongest": null, "kinetic_energy_and_motion": "O 93%"}, {"frequency_cm-1": 425, "symmetry": "B2", "area_percent_of_strongest": null, "kinetic_energy_and_motion": "O 54%, V 42%"}, {"frequency_cm-1": 434, "symmetry": "B1", "area_percent_of_strongest": null, "kinetic_energy_and_motion": "O 95%"}, {"frequency_cm-1": 437, "symmetry": "B2", "area_percent_of_strongest": null, "kinetic_energy_and_motion": "O 87%"}, {"frequency_cm-1": 442, "symmetry": "A", "area_percent_of_strongest": null, "kinetic_energy_and_motion": "O 95%"}, {"frequency_cm-1": 460, "symmetry": "A", "area_percent_of_strongest": null, "kinetic_energy_and_motion": "O 99%"}, {"frequency_cm-1": 461, "symmetry": "B3", "area_percent_of_strongest": null, "kinetic_energy_and_motion": "O 84%"}, {"frequency_cm-1": 482, "symmetry": "B2", "area_percent_of_strongest": null, "kinetic_energy_and_motion": "O 97%"}, {"frequency_cm-1": 486, "symmetry": "B3", "area_percent_of_strongest": null, "kinetic_energy_and_motion": "O 99%"}, {"frequency_cm-1": 498, "symmetry": "B1", "area_percent_of_strongest": null, "kinetic_energy_and_motion": "O 99%"}, {"frequency_cm-1": 500, "symmetry": "A", "area_percent_of_strongest": null, "kinetic_energy_and_motion": "O 98%; stretches V–O"}, {"frequency_cm-1": 509, "symmetry": "B1", "area_percent_of_strongest": null, "kinetic_energy_and_motion": "O 90%"}, {"frequency_cm-1": 538, "symmetry": "B3", "area_percent_of_strongest": null, "kinetic_energy_and_motion": "O 94%"}, {"frequency_cm-1": 560, "symmetry": "A", "area_percent_of_strongest": null, "kinetic_energy_and_motion": "O 99%"}, {"frequency_cm-1": 568, "symmetry": "B2", "area_percent_of_strongest": null, "kinetic_energy_and_motion": "O 78%, V 18%"}, {"frequency_cm-1": 575, "symmetry": "B3", "area_percent_of_strongest": null, "kinetic_energy_and_motion": "O 96%"}, {"frequency_cm-1": 594, "symmetry": "B1", "area_percent_of_strongest": null, "kinetic_energy_and_motion": "O 99%; stretches V–O"}, {"frequency_cm-1": 628, "symmetry": "B3", "area_percent_of_strongest": null, "kinetic_energy_and_motion": "O 89%; stretches V–O"}, {"frequency_cm-1": 667, "symmetry": "B2", "area_percent_of_strongest": null, "kinetic_energy_and_motion": "O 80%, V 19%; stretches V–O"}, {"frequency_cm-1": 700, "symmetry": "B1", "area_percent_of_strongest": null, "kinetic_energy_and_motion": "O 89%; stretches V–O"}, {"frequency_cm-1": 762, "symmetry": "A", "area_percent_of_strongest": null, "kinetic_energy_and_motion": "O 96%; stretches V–O"}, {"frequency_cm-1": 811, "symmetry": "B3", "area_percent_of_strongest": null, "kinetic_energy_and_motion": "O 99%; stretches V–O"}], "optical_modes_by_where_symmetry_allows_them": {"Raman": "14A", "Raman and infrared": "18B1 + 15B2 + 16B3"}, "mean_electronic_permittivity": 5.22}, "ground_state": {"method": "r²SCAN", "program": "dft", "energy_above_hull_meV_per_atom": 71, "magnetic_order": "none"}, "notes_on_the_results": {"notes": ["By the unsettled areas, the line of largest area above 50 cm⁻¹, at 762 cm⁻¹ and of symmetry A, has an efficiency of 1889 × 10⁻⁹ per cm and steradian, and 41% of the area of all the transverse lines above 50 cm⁻¹. Together, they have 4583 × 10⁻⁹ per cm and steradian.", "No strongest line or area counts as a value, since the structure is unstable as calculated.", "In the vibration at 762 cm⁻¹, with the largest move of an atom taken as 0.1 Å, the first-order changes of length include 0.00 to +0.11 Å for V–O (1.76 to 2.00 Å long, and changing most at 1.76) and −0.09 to 0.00 Å for Y–O (2.20 to 2.46 Å long, and changing most at 2.32).", "For the three strongest lines by the unsettled areas, the sites with at least 15% of the kinetic energy are: O4 (77%) and O5 (18%) in the A line at 762 cm⁻¹; O4 (45%) and V (23%) in the A line at 224 cm⁻¹; Y2 (95%) in the A line at 168 cm⁻¹. An element's sites are numbered in the structure's order.", "With a least direct gap of only 1.96 eV in r²SCAN, the Raman strengths are rough, and in our test a gap of 1.2 eV gave ZnO the wrong strongest line. They grow fast as a gap narrows, so any error in the gap shows in them, and a laser of 2.33 eV that is near the real gap, or above it, gives other strengths, by resonance.", "An imaginary frequency means that in r²SCAN the crystal would distort along that vibration. Moving the atoms along the vibration at 283i cm⁻¹ would lower the space group to P2_1.", "Polar modes are given at their transverse frequencies, with only the Raman area that is scattered within about 15 cm⁻¹ of those. Their longitudinal and oblique waves scatter at other frequencies, up to 825 cm⁻¹, and are left out of the lines, the total and the shares.", "The remaining notes are on the crystal's structure and ground state.", "An estimate puts this formula's other structure higher. It rests on a stored DFT result in the DFT code's r²SCAN+rVV10, shifted by a fit to the scale of the DFT code's r²SCAN. Only the shift depends on a structure that a learned potential relaxed."]}, "run_times": {"this_property": ["r²SCAN DFPT Γ-point phonons, permittivity and Born charges with their ground state (22 atoms, 60 k-points, further k-points of its own for the field's response): 1.9 min on 16 vCPUs (AMD EPYC).", "r²SCAN DFPT Raman tensors and χ⁽²⁾ with their ground state (22 atoms, 4×4×4 k-mesh, 5×5×5 k-mesh for the density and further k-points of its own for the field's response): 3.6 min on 16 vCPUs (AMD EPYC).", "Together these used 88 vCPU-minutes."]}}